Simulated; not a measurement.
{"formula": "Ca2Sc3Bi4", "space_group": "P2_1/c", "property": "Bader charges", "method": {"name": "r²SCAN+rVV10, with Bader's analysis of the density", "program": "our DFT code", "known_error": "In our tests on over 100 crystals, our DFT code's and VASP's mean charges of an element differed by 0.01 e in the median, and by about 0.3 e at most, in perchlorates, where our DFT code's match a calculation with all the electrons."}, "notes": ["Sites are numbered by element in the order of the structure's list, and are given only where an element's atoms differ by 0.05 e or more.", "A Bader charge is not an oxidation state: in a salt it's usually smaller, and in an alloy it also counts how the atoms share the space.", "Our own script averages the atoms' charges, and gives any maximum of the density on a bond between two like atoms of a non-metal or metalloid to those atoms.", "Electrons between the atoms, as in an electride, count as an atom's unless the density has a maximum there.", "The values leave out spin–orbit coupling."], "caution": "The crystal's structure or ground state is in some doubt; see the notes after the results.", "structure": {"cell": {"a": 8.186, "b": 8.126, "c": 8.114, "beta": 113.89}, "sites": [["Ca", "4e", 0.3122, 0.1774, 0.456], ["Sc", "2a", 0, 0, 0], ["Sc", "4e", 0.2492, 0.6462, 0.2551], ["Bi", "4e", 0.0005, 0.6527, 0.8515], ["Bi", "4e", 0.4049, 0.5467, 0.668]], "relaxed_in": "r²SCAN+rVV10", "starting_structure": "a guess, made by putting other elements into another crystal's structure, and relaxing or resizing it with learned potentials"}, "values": {"mean_charges_e": {"Ca": 1.37, "Sc": 1.45, "Bi": -1.77}, "charges_of_unlike_sites_e": {"Bi1": -1.73, "Bi2": -1.81}, "mean_basin_volumes_Å3": {"Ca": 15.3, "Sc": 13.5, "Bi": 43.9}}, "ground_state": {"method": "r²SCAN+rVV10", "program": "our DFT code", "energy_above_hull_meV_per_atom": 0, "magnetic_order": "ferromagnetic"}, "notes_on_the_results": {"notes": ["The remaining notes are on the crystal's structure and ground state.", "DFT often gives a metal weak moments that the real one lacks, so this one's may not be real."]}, "run_times": {"this_property": ["Our DFT code, r²SCAN+rVV10 single point with Bader charges (18 atoms, 192 k-points, spin-polarised): 2.1 min on 16 vCPUs (AMD EPYC)."]}}